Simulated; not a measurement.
{"formula": "La2SiO4Te", "space_group": "Pbcm", "property": "band gap", "method": {"name": "HSE06, without phonons or spin–orbit coupling, but for the values that name the coupling", "program": "dft", "known_error": "In our tests on 150 semiconductors to which it gave 1 to 4 eV, HSE06 missed the measured gap by 0.3 eV on average, and was up to about 1 eV too narrow in ionic ones."}, "notes": ["The change that spin–orbit coupling makes to the gap is from HSE06 made self-consistent with it.", "In our tests on 16 gaps under 4 eV, HSE06 with the coupling was 0.2 eV narrower than measured on average, and it can be 1 eV narrower in an ionic crystal."], "structure": {"cell": {"a": 6.433, "b": 7.373, "c": 11.386}, "sites": [["La", "4c", 0.1114, 0.25, 0], ["La", "4d", 0.3895, 0.5423, 0.25], ["Si", "4c", 0.6131, 0.25, 0], ["O", "8e", 0.2351, 0.5814, 0.0358], ["O", "8e", 0.4547, 0.2273, 0.613], ["Te", "4d", 0.0986, 0.932, 0.25]], "relaxed_in": "r²SCAN", "starting_structure": "a guess, made by putting other elements into another crystal's structure, and relaxing or resizing it with learned potentials"}, "values": {"band_gap_eV": 3.12, "gap_type": "direct", "valence_top_at": "Γ", "conduction_bottom_at": "Γ", "least_direct_gap_eV": 3.12, "band_gap_with_spin_orbit_eV": 3.04, "least_direct_gap_with_spin_orbit_eV": 3.04}, "ground_state": {"method": "r²SCAN", "program": "dft", "energy_above_hull_meV_per_atom": 0, "band_gap_eV": 2.42, "band_gap_with_spin_orbit_eV": 2.35, "magnetic_order": "none"}, "run_times": {"this_property": ["HSE06 single point with band energies (32 atoms, 18 k-points, bands at 6 k-points): 39 s on 16 vCPUs (AMD EPYC).", "HSE06 single point (32 atoms, 8 k-points): 19 s on 16 vCPUs (AMD EPYC).", "HSE06+SOC single point (32 atoms, 8 k-points): 75 s on 32 vCPUs (AMD EPYC).", "Together these used 55 vCPU-minutes."]}}